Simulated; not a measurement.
{"formula": "Li7AsN4", "space_group": "P4_2/nmc", "property": "band gap", "method": {"name": "HSE06, without phonons or spin–orbit coupling, but for the values that name the coupling", "program": "dft", "known_error": "In our tests on crystals other than halides to which it gave 4 to 6 eV, HSE06 missed 14 measured band gaps by 0.4 eV on average, nearly always too narrow, and 28 edges of absorption by as much, either way."}, "structure": {"origin_choice": 2, "cell": {"a": 6.701, "c": 4.83}, "sites": [["Li", "2a", 0.75, 0.25, 0.75], ["Li", "4d", 0.25, 0.25, 0.1527], ["Li", "8f", 0.0136, 0.9864, 0.25], ["As", "2b", 0.75, 0.25, 0.25], ["N", "8g", 0.25, 0.5241, 0.9631]], "relaxed_in": "r²SCAN", "starting_structure": "a guess, made by putting other elements into another crystal's structure, and relaxing or resizing it with learned potentials"}, "values": {"band_gap_eV": 4.1, "gap_type": "direct", "valence_top_at": "Γ", "conduction_bottom_at": "Γ", "least_direct_gap_eV": 4.1, "band_gap_with_spin_orbit_eV": 4.1}, "ground_state": {"method": "r²SCAN", "program": "dft", "energy_above_hull_meV_per_atom": 0, "band_gap_eV": 3.42, "magnetic_order": "none"}, "notes_on_the_results": {"notes": ["Spin–orbit coupling doesn't change the gap in r²SCAN on this structure, and so is taken not to change HSE06's."]}, "run_times": {"this_property": ["HSE06 single point with band energies (24 atoms, 36 k-points, bands at 2 k-points): 14 s on 16 vCPUs (Intel Xeon).", "r²SCAN+SOC single point with band energies (24 atoms, 48 k-points, with a search for the band edges over many further k-points): 5 s on 16 vCPUs (AMD EPYC).", "Together these used 5.1 vCPU-minutes.", "Of these, the runs added for a study of the band edges with spin–orbit coupling (methods run: r²SCAN+SOC) used 80 vCPU-seconds.", "A calculation may also rest on runs that weren't added for it."]}}